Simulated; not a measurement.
{"material": "F-43m CuBr(110) on P6₃/mmc MoSe₂(0001)", "family": "junctions of semiconductors and insulators", "design": {"substrate": "MoSe2", "film": "CuBr", "fit": 1}, "method": "One abrupt interface between two stoichiometric slabs in vacuum, at 0 K, with the film strained to the substrate. Indices are on the axes of each space group's standard setting. Each crystal was relaxed beforehand in r²SCAN+rVV10 in VASP. The learned potential PET-MAD ranked its faces and endings, and with D3 chose the arrangement, and but for magnetic metals and some other magnets set the film's thinning and inner displacements and each slab's far face, which DFT holds as they are. r²SCAN+rVV10 in our DFT code (PAW, 480 eV, dipole correction) relaxed up to 6 Å on each side of the interface, and the same atoms of each slab alone, for up to three pairs of endings. The values are those of the pair with the highest work of separation less the cost of its two cuts, which is the potential's less what the bare slabs gain in DFT. Band edges are those of the unstrained bulk crystals in HSE06, plus any spin–orbit shift from r²SCAN in VASP, lined up by the atoms' potentials in each slab's middle, and followed to the interface along any field there.", "check_against_measurements": {"summary": "The valence offsets were compared with published measurements on 103 pairs, whatever face was measured, and the conduction offsets on 40, many of them derived from measured gaps. They were 0.91 and 0.93 eV off (root mean square). Half of the valence offsets were within 0.38 eV, but 19 missed by over 1 eV, and the worst by 3.9 eV. Sorted afterwards, those with a face that is said to be made neutral by a partly filled plane, or with a warning of a field, did no better than predicting no change, and those with a gap of over 6 eV were about 1.2 eV off. The work and the dipole are unchecked. About a fifth of the library was added after this comparison: most of its magnets, ordered alloys and semimetals, every crystal of over 24 atoms, and those with Pr, Nd or a noble gas.", "properties": {"valence offset": {"bar": "missed, with a mean error in a change of 0.92 eV, against a bar of 0.35 and 1.76 for predicting no change", "least_change_taken_as_resolved": "0.95 eV"}, "conduction offset": {"bar": "missed, with a mean error in a change of 0.70 eV, against a bar of 0.35 and 1.42 for predicting no change", "least_change_taken_as_resolved": "0.95 eV"}}}, "known_limit": "Our DFT code often warns that a k-mesh, which is shifted off Γ, lacks the crystal's symmetry. For 107 bulk crystals with that warning, the HSE06 gaps were within 0.1 eV of VASP's. Its effect on the slabs is untested.", "warnings": ["Nothing tests how far the two crystals would react in time, or whether this interface could be grown. Other faces, endings or oxygen contents can give very different values."], "substrate": {"formula": "MoSe2", "space_group": "P6_3/mmc", "lattice_lengths_A": [3.31, 3.31, 13.126], "face": "(0001)", "cells_in_the_ending": 1, "outer_planes_before_relaxing": "Se, Mo at 1.7 Å", "on_the_relaxed_bare_face": "each element's outermost atom lies at a depth of 0.0 Å for Se and 1.7 Å for Mo", "hse06_gap_eV": 1.4, "r2scan_rvv10_gap_without_spin_orbit_coupling_eV": 1.0, "spin_orbit_coupling_included": true, "bare_ionisation_energy_eV": 5.4, "bare_electron_affinity_eV": 4.0}, "film": {"formula": "CuBr", "space_group": "F-43m", "lattice_lengths_A": [5.624, 5.624, 5.624], "face": "(110)", "cells_in_the_ending": 1, "outer_planes_before_relaxing": "CuBr, CuBr at 2.0 Å", "on_the_relaxed_bare_face": "each element's outermost atom lies at a depth of 0.0 Å for Br and 1.0 Å for Cu", "note": "The lattice lengths are the unstrained crystal's, and the bare levels the strained film's.", "hse06_gap_eV": 2.19, "r2scan_rvv10_gap_without_spin_orbit_coupling_eV": 0.88, "spin_orbit_coupling_included": true, "bare_ionisation_energy_eV": 5.73, "bare_electron_affinity_eV": 3.55}, "fit": "4 cells of CuBr(110) on 10 of MoSe₂(0001), with [001] along [1-100], in 94.9 Å² and 216 atoms; the film is strained by +4.0% and +1.9% in the plane and −3.2% along its normal", "values": {"valence_offset_eV": 0.07, "conduction_offset_eV": 0.86, "work_of_separation_J_per_m2": 0.16, "shortest_distance_across_A": 2.43, "interface_dipole_eV": 0.41, "alignment": "between types I and II, as the two valence edges are nearly level"}, "standard_errors": {}, "definitions": {"valence_offset_eV": "The film's valence edge less the substrate's.", "conduction_offset_eV": "The film's conduction edge less the substrate's.", "work_of_separation_J_per_m2": "The energy to part the interface into two relaxed slabs, with the film still strained.", "shortest_distance_across_A": "The shortest distance between an atom of the substrate and one of the film.", "interface_dipole_eV": "How far joining raises the film's levels against the substrate's, from where a common vacuum level puts them."}, "search": ["the learned potential PET-MAD, with D3's dispersion, relaxed 32 placings, and has a work of separation of 0.18 J/m² for this one", "MoSe₂ ends, before relaxing and in one cell of its face, in Se, Mo at 1.7 Å", "CuBr ends, before relaxing and in one cell of its face, in CuBr, CuBr at 2.0 Å"], "other_endings": [], "bonding": "shortest distance across 2.43 Å (Cu–Se, the film's atom first); contacts within 1.17 times their covalent radii and 0.7 Å of both atoms' shortest: Cu–Se 2.1 per nm² at 2.43–2.44 Å", "structure": {"cell_A": [[0.0, 5.733, 0.0], [-16.55, 0.0, 0.0], [0.0, 0.0, 60.48]], "symbols": "Se Mo Se Se Mo Se Se Mo Se Se Mo Se Se Mo Se Se Mo Se Se Mo Se Se Mo Se Se Mo Se Se Mo Se Se Mo Se Se Mo Se Se Mo Se Se Mo Se Se Mo Se Se Mo Se Se Mo Se Se Mo Se Se Mo Se Se Mo Se Se Mo Se Se Mo Se Se Mo Se Se Mo Se Se Mo Se Se Mo Se Se Mo Se Se Mo Se Se Mo Se Se Mo Se Se Mo Se Se Mo Se Se Mo Se Se Mo Se Se Mo Se Se Mo Se Se Mo Se Se Mo Se Se Mo Se Se Mo Se Cu Br Cu Br Cu Br Cu Br Cu Br Cu Br Cu Br Cu Br Cu Br Cu Br Cu Br Cu Br Cu Br Cu Br Cu Br Cu Br Cu Br Cu Br Cu Br Cu Br Cu Br Cu Br Cu Br Cu Br Cu Br Cu Br Cu Br Cu Br Cu Br Cu Br Cu Br Cu Br Cu Br Cu Br Cu Br Cu Br Cu Br Cu Br Cu Br Cu Br Cu Br Cu Br Cu Br Cu Br Cu Br Cu Br Cu Br Cu Br", "substrate_atoms": 120, "positions_from_the_learned_potential_A": [[-11.58, 0.96, 6.71], [-13.24, 1.91, 8.36], [-11.58, 0.95, 10.01], [-13.24, 1.91, 13.3], [-11.58, 0.96, 14.96], [-13.24, 1.91, 16.62], [-11.58, 0.96, 19.86], [-13.24, 1.91, 21.52], [-11.58, 0.96, 23.18], [-13.21, 1.89, 26.4], [-11.57, 0.95, 28.09], [-13.25, 1.91, 29.71], [-13.24, 3.82, 6.71], [-14.89, 4.78, 8.36], [-13.24, 3.82, 10.01], [-14.89, 4.78, 13.3], [-13.24, 3.82, 14.96], [-14.89, 4.78, 16.62], [-13.24, 3.82, 19.86], [-14.89, 4.78, 21.52], [-13.24, 3.82, 23.18], [-14.88, 4.77, 26.39], [-13.23, 3.81, 28.04], [-14.88, 4.75, 29.68], [-8.27, 0.96, 6.71], [-9.93, 1.91, 8.36], [-8.27, 0.95, 10.01], [-9.93, 1.91, 13.3], [-8.27, 0.96, 14.96], [-9.93, 1.91, 16.62], [-8.27, 0.96, 19.86], [-9.93, 1.91, 21.52], [-8.27, 0.96, 23.18], [-9.89, 1.92, 26.48], [-8.27, 0.97, 28.17], [-9.95, 1.94, 29.77], [-9.93, 3.82, 6.71], [-11.58, 4.78, 8.36], [-9.93, 3.82, 10.01], [-11.58, 4.78, 13.3], [-9.93, 3.82, 14.96], [-11.58, 4.78, 16.62], [-9.93, 3.82, 19.86], [-11.58, 4.78, 21.52], [-9.93, 3.82, 23.18], [-11.54, 4.78, 26.43], [-9.93, 3.84, 28.13], [-11.62, 4.77, 29.73], [-4.96, 0.96, 6.71], [-6.62, 1.91, 8.36], [-4.96, 0.95, 10.01], [-6.62, 1.91, 13.3], [-4.96, 0.96, 14.96], [-6.62, 1.91, 16.62], [-4.96, 0.96, 19.86], [-6.62, 1.91, 21.52], [-4.96, 0.96, 23.18], [-6.61, 1.95, 26.54], [-4.95, 0.97, 28.17], [-6.61, 1.94, 29.81], [-6.62, 3.82, 6.71], [-8.27, 4.78, 8.36], [-6.62, 3.82, 10.01], [-8.27, 4.78, 13.3], [-6.62, 3.82, 14.96], [-8.27, 4.78, 16.62], [-6.62, 3.82, 19.86], [-8.27, 4.78, 21.52], [-6.62, 3.82, 23.18], [-8.24, 4.8, 26.52], [-6.61, 3.85, 28.2], [-8.32, 4.79, 29.85], [-1.65, 0.96, 6.71], [-3.31, 1.91, 8.36], [-1.65, 0.95, 10.01], [-3.31, 1.91, 13.3], [-1.66, 0.96, 14.96], [-3.31, 1.91, 16.62], [-1.66, 0.96, 19.86], [-3.31, 1.91, 21.52], [-1.66, 0.96, 23.18], [-3.33, 1.92, 26.48], [-1.64, 0.95, 28.09], [-3.26, 1.93, 29.77], [-3.31, 3.82, 6.71], [-4.96, 4.78, 8.36], [-3.31, 3.82, 10.01], [-4.96, 4.78, 13.3], [-3.31, 3.82, 14.96], [-4.96, 4.78, 16.62], [-3.31, 3.82, 19.86], [-4.96, 4.78, 21.52], [-3.31, 3.82, 23.18], [-4.97, 4.8, 26.52], [-3.29, 3.83, 28.12], [-4.9, 4.79, 29.85], [-14.89, 0.96, 6.71], [-16.55, 1.91, 8.36], [-14.89, 0.95, 10.01], [0.0, 1.91, 13.3], [-14.89, 0.96, 14.96], [0.0, 1.91, 16.62], [-14.89, 0.96, 19.86], [0.0, 1.91, 21.52], [-14.89, 0.96, 23.18], [-0.0, 1.89, 26.4], [-14.88, 0.94, 28.05], [-16.52, 1.91, 29.71], [-16.55, 3.82, 6.71], [-1.65, 4.78, 8.36], [-16.55, 3.82, 10.01], [-1.66, 4.78, 13.3], [0.0, 3.82, 14.96], [-1.66, 4.78, 16.62], [0.0, 3.82, 19.86], [-1.66, 4.78, 21.52], [0.0, 3.82, 23.18], [-1.67, 4.78, 26.43], [-16.54, 3.8, 28.04], [-1.59, 4.76, 29.72], [-6.68, 2.45, 52.75], [-4.59, 3.18, 53.77], [-3.87, 4.47, 51.9], [-6.2, 0.29, 51.78], [-6.64, 2.05, 50.19], [-4.51, 3.34, 49.81], [-4.53, 5.01, 48.01], [-6.6, 0.61, 48.01], [-6.6, 2.14, 46.09], [-4.53, 3.48, 46.09], [-4.53, 5.01, 44.16], [-6.6, 0.61, 44.16], [-6.6, 2.14, 42.24], [-4.53, 3.48, 42.24], [-4.53, 5.01, 40.31], [-6.6, 0.61, 40.31], [-6.6, 2.14, 38.39], [-4.53, 3.48, 38.39], [-4.57, 4.9, 36.34], [-6.59, 0.58, 36.51], [-6.57, 2.17, 34.6], [-4.52, 3.46, 34.38], [-4.54, 5.11, 32.24], [-6.59, 0.45, 32.88], [-10.82, 2.45, 52.75], [-8.72, 3.18, 53.77], [-8.01, 4.47, 51.9], [-10.34, 0.29, 51.78], [-10.78, 2.05, 50.19], [-8.65, 3.34, 49.81], [-8.67, 5.01, 48.01], [-10.73, 0.61, 48.01], [-10.74, 2.14, 46.09], [-8.67, 3.48, 46.09], [-8.67, 5.01, 44.16], [-10.73, 0.61, 44.16], [-10.74, 2.14, 42.24], [-8.67, 3.48, 42.24], [-8.67, 5.01, 40.31], [-10.73, 0.61, 40.31], [-10.74, 2.14, 38.39], [-8.67, 3.48, 38.39], [-8.6, 4.9, 36.34], [-10.67, 0.52, 36.55], [-10.52, 2.0, 34.6], [-8.63, 3.47, 34.38], [-8.65, 5.11, 32.25], [-10.77, 0.44, 32.78], [-14.96, 2.45, 52.75], [-12.86, 3.18, 53.77], [-12.15, 4.47, 51.9], [-14.48, 0.29, 51.78], [-14.92, 2.05, 50.19], [-12.79, 3.34, 49.81], [-12.8, 5.01, 48.01], [-14.87, 0.61, 48.01], [-14.87, 2.14, 46.09], [-12.8, 3.48, 46.09], [-12.8, 5.01, 44.16], [-14.87, 0.61, 44.16], [-14.87, 2.14, 42.24], [-12.8, 3.48, 42.24], [-12.8, 5.01, 40.31], [-14.87, 0.61, 40.31], [-14.87, 2.14, 38.39], [-12.8, 3.48, 38.39], [-12.76, 5.0, 36.29], [-14.87, 0.46, 36.62], [-14.79, 1.89, 34.65], [-12.73, 3.23, 34.63], [-12.86, 5.42, 33.66], [-14.89, 0.48, 32.73], [-2.54, 2.45, 52.75], [-0.45, 3.18, 53.77], [-16.28, 4.47, 51.9], [-2.06, 0.29, 51.78], [-2.51, 2.05, 50.19], [-0.38, 3.34, 49.81], [-0.39, 5.01, 48.01], [-2.46, 0.61, 48.01], [-2.46, 2.14, 46.09], [-0.39, 3.48, 46.09], [-0.39, 5.01, 44.16], [-2.46, 0.61, 44.16], [-2.46, 2.14, 42.24], [-0.39, 3.48, 42.24], [-0.39, 5.01, 40.31], [-2.46, 0.61, 40.31], [-2.46, 2.14, 38.39], [-0.39, 3.48, 38.39], [-0.44, 4.96, 36.28], [-2.5, 0.52, 36.54], [-2.61, 2.01, 34.58], [-0.38, 3.18, 34.64], [-0.35, 5.34, 33.63], [-2.42, 0.44, 32.77]], "relaxed_positions_A": [[-11.58, 0.96, 6.71], [-13.24, 1.91, 8.36], [-11.58, 0.95, 10.01], [-13.24, 1.91, 13.3], [-11.58, 0.96, 14.96], [-13.24, 1.91, 16.62], [-11.58, 0.96, 19.86], [-13.24, 1.91, 21.52], [-11.58, 0.96, 23.18], [-13.21, 1.89, 26.4], [-11.58, 0.95, 28.09], [-13.25, 1.91, 29.72], [-13.24, 3.82, 6.71], [-14.89, 4.78, 8.36], [-13.24, 3.82, 10.01], [-14.89, 4.78, 13.3], [-13.24, 3.82, 14.96], [-14.89, 4.78, 16.62], [-13.24, 3.82, 19.86], [-14.89, 4.78, 21.52], [-13.24, 3.82, 23.18], [-14.88, 4.77, 26.38], [-13.23, 3.81, 28.04], [-14.88, 4.75, 29.68], [-8.27, 0.96, 6.71], [-9.93, 1.91, 8.36], [-8.27, 0.95, 10.01], [-9.93, 1.91, 13.3], [-8.27, 0.96, 14.96], [-9.93, 1.91, 16.62], [-8.27, 0.96, 19.86], [-9.93, 1.91, 21.52], [-8.27, 0.96, 23.18], [-9.89, 1.92, 26.46], [-8.27, 0.98, 28.17], [-9.96, 1.93, 29.77], [-9.93, 3.82, 6.71], [-11.58, 4.78, 8.36], [-9.93, 3.82, 10.01], [-11.58, 4.78, 13.3], [-9.93, 3.82, 14.96], [-11.58, 4.78, 16.62], [-9.93, 3.82, 19.86], [-11.58, 4.78, 21.52], [-9.93, 3.82, 23.18], [-11.55, 4.78, 26.42], [-9.93, 3.83, 28.12], [-11.63, 4.77, 29.73], [-4.96, 0.96, 6.71], [-6.62, 1.91, 8.36], [-4.96, 0.95, 10.01], [-6.62, 1.91, 13.3], [-4.96, 0.96, 14.96], [-6.62, 1.91, 16.62], [-4.96, 0.96, 19.86], [-6.62, 1.91, 21.52], [-4.96, 0.96, 23.18], [-6.61, 1.94, 26.52], [-4.95, 0.98, 28.17], [-6.61, 1.94, 29.82], [-6.62, 3.82, 6.71], [-8.27, 4.78, 8.36], [-6.62, 3.82, 10.01], [-8.27, 4.78, 13.3], [-6.62, 3.82, 14.96], [-8.27, 4.78, 16.62], [-6.62, 3.82, 19.86], [-8.27, 4.78, 21.52], [-6.62, 3.82, 23.18], [-8.24, 4.8, 26.51], [-6.61, 3.84, 28.19], [-8.32, 4.79, 29.84], [-1.65, 0.96, 6.71], [-3.31, 1.91, 8.36], [-1.65, 0.95, 10.01], [-3.31, 1.91, 13.3], [-1.66, 0.96, 14.96], [-3.31, 1.91, 16.62], [-1.66, 0.96, 19.86], [-3.31, 1.91, 21.52], [-1.66, 0.96, 23.18], [-3.33, 1.92, 26.46], [-1.64, 0.95, 28.08], [-3.26, 1.93, 29.77], [-3.31, 3.82, 6.71], [-4.96, 4.78, 8.36], [-3.31, 3.82, 10.01], [-4.96, 4.78, 13.3], [-3.31, 3.82, 14.96], [-4.96, 4.78, 16.62], [-3.31, 3.82, 19.86], [-4.96, 4.78, 21.52], [-3.31, 3.82, 23.18], [-4.98, 4.8, 26.51], [-3.29, 3.83, 28.11], [-4.9, 4.79, 29.84], [-14.89, 0.96, 6.71], [-16.55, 1.91, 8.36], [-14.89, 0.95, 10.01], [0.0, 1.91, 13.3], [-14.89, 0.96, 14.96], [0.0, 1.91, 16.62], [-14.89, 0.96, 19.86], [0.0, 1.91, 21.52], [-14.89, 0.96, 23.18], [-0.0, 1.89, 26.4], [-14.88, 0.94, 28.05], [-16.52, 1.91, 29.72], [-16.55, 3.82, 6.71], [-1.65, 4.78, 8.36], [-16.55, 3.82, 10.01], [-1.66, 4.78, 13.3], [0.0, 3.82, 14.96], [-1.66, 4.78, 16.62], [0.0, 3.82, 19.86], [-1.66, 4.78, 21.52], [0.0, 3.82, 23.18], [-1.67, 4.78, 26.42], [-16.54, 3.81, 28.03], [-1.59, 4.76, 29.72], [-6.68, 2.45, 52.74], [-4.58, 3.18, 53.75], [-3.86, 4.48, 51.88], [-6.19, 0.29, 51.76], [-6.64, 2.05, 50.17], [-4.51, 3.34, 49.79], [-4.52, 5.01, 48.0], [-6.59, 0.61, 48.0], [-6.59, 2.14, 46.07], [-4.52, 3.48, 46.07], [-4.52, 5.01, 44.14], [-6.59, 0.61, 44.15], [-6.59, 2.14, 42.22], [-4.52, 3.48, 42.22], [-4.52, 5.01, 40.29], [-6.59, 0.61, 40.29], [-6.59, 2.14, 38.37], [-4.52, 3.48, 38.37], [-4.58, 4.88, 36.33], [-6.58, 0.58, 36.48], [-6.57, 2.18, 34.61], [-4.52, 3.47, 34.33], [-4.54, 5.08, 32.23], [-6.59, 0.46, 32.85], [-10.81, 2.45, 52.74], [-8.72, 3.18, 53.75], [-8.0, 4.48, 51.88], [-10.33, 0.29, 51.76], [-10.78, 2.05, 50.17], [-8.65, 3.34, 49.79], [-8.66, 5.01, 48.0], [-10.73, 0.61, 48.0], [-10.73, 2.14, 46.07], [-8.66, 3.48, 46.07], [-8.66, 5.01, 44.14], [-10.73, 0.61, 44.15], [-10.73, 2.14, 42.22], [-8.66, 3.48, 42.22], [-8.66, 5.01, 40.29], [-10.73, 0.61, 40.29], [-10.73, 2.14, 38.37], [-8.66, 3.48, 38.37], [-8.59, 4.89, 36.33], [-10.67, 0.52, 36.53], [-10.52, 2.01, 34.59], [-8.63, 3.47, 34.34], [-8.65, 5.08, 32.23], [-10.77, 0.44, 32.76], [-14.95, 2.45, 52.74], [-12.85, 3.18, 53.75], [-12.14, 4.48, 51.88], [-14.47, 0.29, 51.76], [-14.91, 2.05, 50.17], [-12.78, 3.34, 49.79], [-12.8, 5.01, 48.0], [-14.87, 0.61, 48.0], [-14.87, 2.14, 46.07], [-12.8, 3.48, 46.07], [-12.8, 5.01, 44.14], [-14.87, 0.61, 44.15], [-14.87, 2.14, 42.22], [-12.8, 3.48, 42.22], [-12.8, 5.01, 40.29], [-14.87, 0.61, 40.29], [-14.87, 2.14, 38.37], [-12.8, 3.48, 38.37], [-12.75, 4.99, 36.29], [-14.88, 0.44, 36.6], [-14.76, 1.89, 34.66], [-12.73, 3.23, 34.6], [-12.87, 5.44, 33.67], [-14.9, 0.48, 32.73], [-2.54, 2.45, 52.74], [-0.44, 3.18, 53.75], [-16.28, 4.48, 51.88], [-2.06, 0.29, 51.76], [-2.5, 2.05, 50.17], [-0.37, 3.34, 49.79], [-0.39, 5.01, 48.0], [-2.45, 0.61, 48.0], [-2.45, 2.14, 46.07], [-0.39, 3.48, 46.07], [-0.39, 5.01, 44.14], [-2.45, 0.61, 44.15], [-2.45, 2.14, 42.22], [-0.39, 3.48, 42.22], [-0.39, 5.01, 40.29], [-2.45, 0.61, 40.29], [-2.45, 2.14, 38.37], [-0.39, 3.48, 38.37], [-0.46, 4.95, 36.27], [-2.51, 0.52, 36.52], [-2.6, 2.02, 34.58], [-0.37, 3.17, 34.61], [-0.37, 5.34, 33.64], [-2.42, 0.44, 32.75]], "largest_force_eV_per_A": 0.041}, "run_times": ["structure search with the learned potential PET-MAD and D3 (216 atoms): 327 s on 16 vCPUs (AMD EPYC).", "r²SCAN+rVV10 potentials and edges of a bulk crystal in our DFT code, 2 runs (2 to 6 atoms): 5 to 6 s each on 16 vCPUs (AMD EPYC).", "HSE06 band edges of a bulk crystal in our DFT code, 2 runs (2 to 6 atoms): 6 to 9 s each on 16 vCPUs (AMD EPYC).", "r²SCAN+rVV10 relaxation of a slab in our DFT code (216 atoms): 531 s on 60 vCPUs (Intel Xeon).", "r²SCAN+rVV10 single point of a slab in our DFT code (216 atoms): 274 s on 60 vCPUs (AMD EPYC).", "r²SCAN+rVV10 relaxation of a slab in our DFT code, 2 runs (96 to 120 atoms): 96 to 218 s each on 16 vCPUs (AMD EPYC, Intel Xeon).", "r²SCAN+rVV10 single point of a slab in our DFT code, 2 runs (96 to 120 atoms): 107 to 131 s each on 16 vCPUs (AMD EPYC)."]}